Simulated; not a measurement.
{"material": "Pnma Sr₂Si(100) on Fd-3m Ge(111)", "family": "junctions of semiconductors and insulators", "design": {"substrate": "Ge", "film": "Sr2Si", "fit": 1}, "method": "One abrupt interface between two stoichiometric slabs in vacuum, at 0 K, with the film strained to the substrate. Indices are on the axes of each space group's standard setting. Each crystal was relaxed beforehand in r²SCAN+rVV10 in VASP. The learned potential PET-MAD ranked its faces and endings, and with D3 chose the arrangement, and but for magnetic metals and some other magnets set the film's thinning and inner displacements and each slab's far face, which DFT holds as they are. r²SCAN+rVV10 in our DFT code (PAW, 480 eV, dipole correction) relaxed up to 6 Å on each side of the interface, and the same atoms of each slab alone, for up to three pairs of endings. The values are those of the pair with the highest work of separation less the cost of its two cuts, which is the potential's less what the bare slabs gain in DFT. Band edges are those of the unstrained bulk crystals in HSE06, plus any spin–orbit shift from r²SCAN in VASP, lined up by the atoms' potentials in each slab's middle, and followed to the interface along any field there.", "check_against_measurements": {"summary": "The valence offsets were compared with published measurements on 103 pairs, whatever face was measured, and the conduction offsets on 40, many of them derived from measured gaps. They were 0.91 and 0.93 eV off (root mean square). Half of the valence offsets were within 0.38 eV, but 19 missed by over 1 eV, and the worst by 3.9 eV. Sorted afterwards, those with a face that is said to be made neutral by a partly filled plane, or with a warning of a field, did no better than predicting no change, and those with a gap of over 6 eV were about 1.2 eV off. The work and the dipole are unchecked. About a fifth of the library was added after this comparison: most of its magnets, ordered alloys and semimetals, every crystal of over 24 atoms, and those with Pr, Nd or a noble gas.", "properties": {"valence offset": {"bar": "missed, with a mean error in a change of 0.92 eV, against a bar of 0.35 and 1.76 for predicting no change", "least_change_taken_as_resolved": "0.95 eV"}, "conduction offset": {"bar": "missed, with a mean error in a change of 0.70 eV, against a bar of 0.35 and 1.42 for predicting no change", "least_change_taken_as_resolved": "0.95 eV"}}}, "known_limit": "Our DFT code often warns that a k-mesh, which is shifted off Γ, lacks the crystal's symmetry. For 107 bulk crystals with that warning, the HSE06 gaps were within 0.1 eV of VASP's. Its effect on the slabs is untested.", "warnings": ["Nothing tests how far the two crystals would react in time, or whether this interface could be grown. Other faces, endings or oxygen contents can give very different values."], "caution": "Some of these results are doubtful; see the notes after them.", "substrate": {"formula": "Ge", "space_group": "Fd-3m", "lattice_lengths_A": [5.658, 5.658, 5.658], "face": "(111)", "cells_in_the_ending": 1, "outer_planes_before_relaxing": "Ge, Ge at 0.8 Å", "hse06_gap_eV": 0.67, "r2scan_rvv10_gap_without_spin_orbit_coupling_eV": 0.44, "spin_orbit_coupling_included": true, "bare_ionisation_energy_eV": 4.73, "bare_electron_affinity_eV": 4.06}, "film": {"formula": "Sr2Si", "space_group": "Pnma", "lattice_lengths_A": [8.091, 5.12, 9.56], "face": "(100)", "cells_in_the_ending": 1, "outer_planes_before_relaxing": "Sr, Sr at 1.1 Å, Si₂ at 1.9 Å, Sr at 2.7 Å", "on_the_relaxed_bare_face": "each element's outermost atom lies at a depth of 0.0 Å for Sr and 1.2 Å for Si", "note": "The lattice lengths are the unstrained crystal's, and the bare levels the strained film's.", "hse06_gap_eV": 0.79, "r2scan_rvv10_gap_without_spin_orbit_coupling_eV": 0.59, "spin_orbit_coupling_included": true, "bare_ionisation_energy_eV": 2.41, "bare_electron_affinity_eV": 1.61}, "fit": "2 cells of Sr₂Si(100) on 7 of Ge(111), with [011] along [2-31], in 97.0 Å² and 177 atoms; the film is strained by +3.4% and −4.1% in the plane and +0.7% along its normal", "values": {"valence_offset_eV": -0.4, "conduction_offset_eV": -0.28, "work_of_separation_J_per_m2": 1.37, "shortest_distance_across_A": 2.66, "interface_dipole_eV": -2.72, "alignment": "staggered (type II), with the lower conduction edge in Sr₂Si and the higher valence edge in Ge"}, "standard_errors": {}, "definitions": {"valence_offset_eV": "The film's valence edge less the substrate's.", "conduction_offset_eV": "The film's conduction edge less the substrate's.", "work_of_separation_J_per_m2": "The energy to part the interface into two relaxed slabs, with the film still strained.", "shortest_distance_across_A": "The shortest distance between an atom of the substrate and one of the film.", "interface_dipole_eV": "How far joining raises the film's levels against the substrate's, from where a common vacuum level puts them."}, "search": ["the learned potential PET-MAD, with D3's dispersion, relaxed 32 placings, and has a work of separation of 1.47 J/m² for this one", "Ge ends, before relaxing and in one cell of its face, in Ge, Ge at 0.8 Å", "Sr₂Si ends, before relaxing and in one cell of its face, in Sr, Sr at 1.1 Å, Si₂ at 1.9 Å, Sr at 2.7 Å", "the far face of Ge, away from the interface, is capped with hydrogen, which the count of atoms includes"], "other_endings": [], "bonding": "shortest distance across 2.66 Å (Si–Ge, the film's atom first); contacts within 1.17 times their covalent radii and 0.7 Å of both atoms' shortest: Si–Ge 1.0 per nm² at 2.66 Å, Sr–Ge 18.6 per nm² at 2.99–3.65 Å", "structure": {"cell_A": [[-2.0, 10.394, 0.0], [-8.002, -6.93, 0.0], [0.0, 0.0, 61.44]], "symbols": "Ge Ge Ge Ge Ge Ge Ge Ge Ge Ge Ge Ge Ge Ge H Ge Ge Ge Ge Ge Ge Ge Ge Ge Ge Ge Ge Ge Ge H Ge Ge Ge Ge Ge Ge Ge Ge Ge Ge Ge Ge Ge Ge H Ge Ge Ge Ge Ge Ge Ge Ge Ge Ge Ge Ge Ge Ge H Ge Ge Ge Ge Ge Ge Ge Ge Ge Ge Ge Ge Ge Ge H Ge Ge Ge Ge Ge Ge Ge Ge Ge Ge Ge Ge Ge Ge H Ge Ge Ge Ge Ge Ge Ge Ge Ge Ge Ge Ge Ge Ge H Sr Sr Si Si Sr Sr Sr Sr Si Si Sr Sr Sr Sr Si Si Sr Sr Sr Sr Si Si Sr Sr Sr Sr Si Si Sr Sr Sr Sr Si Si Sr Sr Sr Sr Si Si Sr Sr Sr Sr Si Si Sr Sr Sr Sr Si Si Sr Sr Sr Sr Si Si Sr Sr Sr Sr Si Si Sr Sr Sr Sr Si Si Sr Sr", "substrate_atoms": 105, "positions_from_the_learned_potential_A": [[-3.99, -2.31, 8.31], [-5.99, -1.15, 9.09], [-5.99, -1.15, 11.54], [-5.99, -3.46, 12.36], [-6.0, -3.46, 14.81], [-4.0, -2.31, 15.63], [-4.0, -2.31, 18.08], [-6.0, -1.15, 18.89], [-6.0, -1.15, 21.34], [-6.0, -3.46, 22.16], [-6.0, -3.46, 24.61], [-4.02, -2.29, 25.47], [-3.99, -2.34, 27.92], [-6.01, -1.33, 29.05], [-3.99, -2.31, 6.77], [-5.99, 1.16, 8.31], [-7.99, 2.31, 9.09], [-7.99, 2.31, 11.54], [-7.99, 0.0, 12.36], [-8.0, -0.0, 14.81], [-6.0, 1.15, 15.63], [-6.0, 1.15, 18.08], [-8.0, 2.31, 18.89], [-8.0, 2.31, 21.34], [-8.0, -0.0, 22.16], [-7.99, 0.02, 24.62], [-6.0, 1.12, 25.6], [-6.01, 1.15, 28.14], [-8.06, 2.35, 28.92], [-5.99, 1.16, 6.77], [-1.99, 1.16, 8.31], [-3.99, 2.31, 9.09], [-3.99, 2.31, 11.54], [-3.99, 0.0, 12.36], [-4.0, -0.0, 14.81], [-2.0, 1.15, 15.63], [-2.0, 1.15, 18.08], [-4.0, 2.31, 18.89], [-4.0, 2.31, 21.34], [-4.0, -0.0, 22.16], [-4.04, 0.0, 24.62], [-2.03, 1.16, 25.4], [-2.07, 1.19, 27.83], [-3.97, 2.48, 28.86], [-1.99, 1.16, 6.77], [-3.99, 4.62, 8.31], [-5.99, 5.78, 9.09], [-5.99, 5.78, 11.54], [-5.99, 3.47, 12.36], [-6.0, 3.46, 14.81], [-4.0, 4.62, 15.63], [-4.0, 4.62, 18.08], [-6.0, 5.77, 18.89], [-6.0, 5.77, 21.34], [-6.0, 3.46, 22.16], [-5.99, 3.41, 24.62], [-4.0, 4.63, 25.4], [-4.01, 4.7, 27.84], [-6.08, 5.7, 28.76], [-3.99, 4.62, 6.77], [-7.99, 4.62, 8.31], [-7.99, -4.62, 9.09], [-7.99, -4.62, 11.54], [-10.0, 3.47, 12.36], [0.0, 0.0, 14.81], [-8.0, 4.62, 15.63], [-8.0, 4.62, 18.08], [-8.0, -4.62, 18.89], [-8.0, -4.62, 21.34], [0.0, 0.0, 22.16], [-0.03, -0.0, 24.59], [-8.0, 4.6, 25.35], [-8.02, 4.56, 27.76], [-8.02, -4.68, 28.67], [-7.99, 4.62, 6.77], [-7.99, -2.31, 8.31], [-1.99, 5.78, 9.09], [-1.99, 5.78, 11.54], [-1.99, 3.47, 12.36], [-2.0, 3.46, 14.81], [-8.0, -2.31, 15.63], [-8.0, -2.31, 18.08], [-2.0, 5.77, 18.89], [-2.0, 5.77, 21.34], [-2.0, 3.46, 22.16], [-1.99, 3.48, 24.61], [-7.99, -2.29, 25.45], [-8.03, -2.31, 27.9], [-2.01, 5.87, 28.79], [-7.99, -2.31, 6.77], [-1.99, 8.09, 8.31], [-1.99, -1.15, 9.09], [-1.99, -1.15, 11.54], [-3.99, 6.93, 12.36], [-4.0, 6.93, 14.81], [-2.0, 8.08, 15.63], [-2.0, 8.08, 18.08], [-2.0, -1.15, 18.89], [-2.0, -1.15, 21.34], [-4.0, 6.93, 22.16], [-4.03, 6.95, 24.61], [-2.01, 8.08, 25.4], [-1.97, 8.14, 27.84], [-1.96, -1.11, 28.75], [-1.99, 8.09, 6.77], [-5.63, 5.48, 54.67], [-6.14, -2.01, 54.14], [-6.82, -5.25, 53.44], [-7.91, 0.04, 52.89], [-6.84, 2.85, 52.3], [-8.48, -3.34, 51.31], [-6.36, 6.33, 50.96], [-7.94, 0.07, 49.76], [-6.98, 3.01, 49.1], [-5.98, -2.19, 48.97], [-6.93, -5.12, 48.25], [-1.35, 4.59, 47.14], [-5.49, 5.35, 46.85], [-5.9, -2.27, 45.75], [-6.85, -5.2, 45.03], [-7.86, 0.0, 44.9], [-6.9, 2.93, 44.17], [-8.5, -3.32, 43.07], [-6.35, 6.32, 42.78], [-7.93, 0.08, 41.68], [-6.98, 3.01, 40.96], [-5.98, -2.19, 40.82], [-6.93, -5.12, 40.1], [-1.35, 4.59, 39.0], [-5.49, 5.35, 38.71], [-5.9, -2.27, 37.6], [-6.85, -5.2, 36.88], [-7.86, 0.0, 36.75], [-6.9, 2.9, 36.19], [-8.61, -3.12, 34.86], [-6.47, 6.24, 34.48], [-7.93, 0.56, 31.69], [-7.02, 3.15, 33.23], [-5.86, -2.02, 31.59], [-8.24, 4.86, 31.07], [-1.29, 3.84, 31.02], [-9.63, 2.01, 54.67], [-2.14, 1.45, 54.14], [-2.82, -1.79, 53.44], [-3.9, 3.51, 52.89], [-2.84, 6.31, 52.3], [-4.48, 0.12, 51.31], [-2.36, 9.8, 50.96], [-3.94, 3.54, 49.76], [-2.98, 6.47, 49.1], [-1.98, 1.27, 48.97], [-2.93, -1.65, 48.25], [-5.35, 1.13, 47.14], [-9.49, 1.88, 46.85], [-1.9, 1.2, 45.75], [-2.85, -1.73, 45.03], [-3.85, 3.47, 44.9], [-2.9, 6.39, 44.17], [-4.49, 0.15, 43.07], [-2.35, 9.78, 42.78], [-3.93, 3.54, 41.68], [-2.98, 6.47, 40.96], [-1.98, 1.27, 40.82], [-2.93, -1.65, 40.1], [-5.35, 1.13, 39.0], [-9.49, 1.88, 38.71], [-1.9, 1.2, 37.6], [-2.85, -1.73, 36.88], [-3.85, 3.47, 36.75], [-2.9, 6.42, 36.11], [-4.51, 0.19, 34.79], [-2.19, 9.62, 34.34], [-4.05, 3.6, 33.43], [-2.49, 6.24, 33.14], [-1.91, 1.44, 33.13], [-4.31, 7.04, 30.88], [-3.72, 0.28, 30.91]], "relaxed_positions_A": [[-3.99, -2.31, 8.31], [-5.99, -1.15, 9.09], [-5.99, -1.15, 11.54], [-5.99, -3.46, 12.36], [-6.0, -3.46, 14.81], [-4.0, -2.31, 15.63], [-4.0, -2.31, 18.08], [-6.0, -1.15, 18.89], [-6.0, -1.15, 21.34], [-6.0, -3.46, 22.16], [-5.99, -3.45, 24.61], [-4.01, -2.29, 25.46], [-3.97, -2.32, 27.92], [-5.98, -1.34, 29.08], [-3.99, -2.31, 6.77], [-5.99, 1.16, 8.31], [-7.99, 2.31, 9.09], [-7.99, 2.31, 11.54], [-7.99, 0.0, 12.36], [-8.0, 0.0, 14.81], [-6.0, 1.15, 15.63], [-6.0, 1.15, 18.08], [-8.0, 2.31, 18.89], [-8.0, 2.31, 21.34], [-8.0, 0.0, 22.16], [-7.98, 0.03, 24.63], [-5.99, 1.12, 25.59], [-5.97, 1.16, 28.14], [-8.01, 2.38, 28.89], [-5.99, 1.16, 6.77], [-1.99, 1.16, 8.31], [-3.99, 2.31, 9.09], [-3.99, 2.31, 11.54], [-3.99, 0.0, 12.36], [-4.0, 0.0, 14.81], [-2.0, 1.15, 15.63], [-2.0, 1.15, 18.08], [-4.0, 2.31, 18.89], [-4.0, 2.31, 21.34], [-4.0, 0.0, 22.16], [-4.03, 0.0, 24.61], [-2.03, 1.16, 25.4], [-2.08, 1.21, 27.84], [-3.96, 2.51, 28.91], [-1.99, 1.16, 6.77], [-3.99, 4.62, 8.31], [-5.99, 5.78, 9.09], [-5.99, 5.78, 11.54], [-5.99, 3.47, 12.36], [-6.0, 3.46, 14.81], [-4.0, 4.62, 15.63], [-4.0, 4.62, 18.08], [-6.0, 5.77, 18.89], [-6.0, 5.77, 21.34], [-6.0, 3.46, 22.16], [-5.98, 3.42, 24.64], [-4.0, 4.64, 25.41], [-4.01, 4.71, 27.86], [-6.08, 5.73, 28.75], [-3.99, 4.62, 6.77], [-7.99, 4.62, 8.31], [-7.99, -4.62, 9.09], [-7.99, -4.62, 11.54], [-10.0, 3.47, 12.36], [0.0, 0.0, 14.81], [-8.0, 4.62, 15.63], [-8.0, 4.62, 18.08], [-8.0, -4.62, 18.89], [-8.0, -4.62, 21.34], [0.0, 0.0, 22.16], [-0.03, 0.01, 24.6], [-8.0, 4.61, 25.34], [-8.0, 4.58, 27.76], [-8.02, -4.67, 28.61], [-7.99, 4.62, 6.77], [-7.99, -2.31, 8.31], [-1.99, 5.78, 9.09], [-1.99, 5.78, 11.54], [-1.99, 3.47, 12.36], [-2.0, 3.46, 14.81], [-8.0, -2.31, 15.63], [-8.0, -2.31, 18.08], [-2.0, 5.77, 18.89], [-2.0, 5.77, 21.34], [-2.0, 3.46, 22.16], [-1.99, 3.48, 24.62], [-7.99, -2.28, 25.43], [-7.99, -2.29, 27.9], [-1.99, 5.9, 28.71], [-7.99, -2.31, 6.77], [-1.99, 8.09, 8.31], [-1.99, -1.15, 9.09], [-1.99, -1.15, 11.54], [-3.99, 6.93, 12.36], [-4.0, 6.93, 14.81], [-2.0, 8.08, 15.63], [-2.0, 8.08, 18.08], [-2.0, -1.15, 18.89], [-2.0, -1.15, 21.34], [-4.0, 6.93, 22.16], [-4.02, 6.95, 24.62], [-2.0, 8.09, 25.4], [-1.94, 8.18, 27.85], [-1.92, -1.09, 28.74], [-1.99, 8.09, 6.77], [-5.63, 5.4, 54.49], [-6.15, -2.09, 53.96], [-6.83, -5.33, 53.25], [-7.91, -0.04, 52.71], [-6.85, 2.77, 52.12], [-8.49, -3.42, 51.12], [-6.36, 6.26, 50.78], [-7.94, -0.01, 49.58], [-6.99, 2.93, 48.92], [-5.99, -2.27, 48.79], [-6.94, -5.19, 48.07], [-1.35, 4.51, 46.96], [-5.5, 5.27, 46.67], [-5.91, -2.34, 45.57], [-6.86, -5.27, 44.85], [-7.86, -0.07, 44.72], [-6.91, 2.85, 43.99], [-8.5, -3.39, 42.89], [-6.35, 6.24, 42.6], [-7.94, 0.0, 41.5], [-6.99, 2.93, 40.78], [-5.99, -2.27, 40.64], [-6.94, -5.19, 39.92], [-1.35, 4.51, 38.82], [-5.5, 5.27, 38.53], [-5.91, -2.34, 37.42], [-6.86, -5.27, 36.7], [-7.86, -0.07, 36.57], [-6.9, 2.84, 36.06], [-8.52, -3.09, 34.7], [-6.53, 6.25, 34.31], [-7.85, 0.55, 31.56], [-7.08, 3.17, 33.13], [-5.82, -2.06, 31.64], [-8.28, 4.9, 31.01], [-1.26, 3.85, 30.94], [-9.63, 1.94, 54.49], [-2.14, 1.38, 53.96], [-2.83, -1.87, 53.25], [-3.91, 3.43, 52.71], [-2.84, 6.24, 52.12], [-4.49, 0.05, 51.12], [-2.36, 9.72, 50.78], [-3.94, 3.46, 49.58], [-2.99, 6.4, 48.92], [-1.99, 1.2, 48.79], [-2.94, -1.73, 48.07], [-5.35, 1.05, 46.96], [-9.5, 1.81, 46.67], [-1.91, 1.12, 45.57], [-2.86, -1.81, 44.85], [-3.86, 3.39, 44.72], [-2.91, 6.32, 43.99], [-4.5, 0.07, 42.89], [-2.35, 9.71, 42.6], [-3.94, 3.47, 41.5], [-2.99, 6.4, 40.78], [-1.99, 1.2, 40.64], [-2.94, -1.73, 39.92], [-5.35, 1.05, 38.82], [-9.5, 1.81, 38.53], [-1.91, 1.12, 37.42], [-2.86, -1.81, 36.7], [-3.86, 3.39, 36.57], [-2.95, 6.35, 35.96], [-4.55, 0.08, 34.63], [-2.19, 9.53, 34.21], [-4.09, 3.57, 33.23], [-2.36, 6.2, 32.99], [-1.88, 1.45, 33.06], [-4.3, 7.05, 30.81], [-3.69, 0.24, 30.84]], "largest_force_eV_per_A": 0.06}, "notes_on_the_results": {"warnings": ["Alone, the slab of Ge has states deep in its gap, as a face that isn't fully reconstructed does. Its bare levels, the dipole and the work may therefore be far from a real surface's, and so may the line-up where the crystals hardly bond.", "The joined cell has next to no gap in r²SCAN, so the offsets depend on how the states there are filled.", "The joined cell has rearranged, moving an atom of Sr in Sr₂Si by 2.0 Å, and another search could end elsewhere."]}, "run_times": ["structure search with the learned potential PET-MAD and D3 (177 atoms): 349 s on 16 vCPUs (AMD EPYC).", "r²SCAN+rVV10 potentials and edges of a bulk crystal in our DFT code, 2 runs (2 to 12 atoms): 3 to 6 s each on 16 vCPUs (AMD EPYC).", "HSE06 band edges of a bulk crystal in our DFT code, 2 runs (2 to 12 atoms): 4 to 10 s each on 16 vCPUs (AMD EPYC).", "r²SCAN+rVV10 relaxation of a slab in our DFT code, 3 runs (72 to 177 atoms): 83 to 815 s each on 16 vCPUs (AMD EPYC, Intel Xeon).", "r²SCAN+rVV10 single point of a slab in our DFT code, 3 runs (72 to 177 atoms): 43 to 217 s each on 16 vCPUs (AMD EPYC, Intel Xeon)."]}